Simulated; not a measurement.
{"subject": "The ideal tensile strength of the Σ5 (310)[001] symmetric tilt boundary of Cu (fcc), with Cl in place of Cu", "series": ["Tensile strength of the Σ5 (310)[001] symmetric tilt boundary of Cu (fcc) with guests, at 4.9 atoms per nm²", "Tensile strength of grain boundaries of Cu (fcc) with Cl"], "method": "Plane-wave PAW DFT in VASP 6.6.1 (our patched build, which its runs name), at 0 K, without vibrations or spin–orbit coupling. A periodic bicrystal is stretched along its boundaries' normal, with its width held at the bulk's and no shear strain, and its atoms are relaxed at each step. The strength is the highest normal stress on that path. r²SCAN, PBEsol and RPBE each have a path of their own, on their own lattice and with their own random shaking. The cell is too small for a crack or a dislocation to start locally, so this is an ideal strength, far above a real one. The cell has 40 sites, is 3.6 Å across at its narrowest, and has two equivalent boundaries about 12 Å apart. Their starting form was proposed by a search on potentials, relaxed by DFT in our DFT code, and scaled to VASP's lattice. Strains count from that clean cell's height. Each boundary has one Cl atom for every 0.20 nm², started at the site that was lowest for it in a wider cell, though another may be lower at this coverage. Whether so much would gather there isn't tested. A large guest's path starts compressed, and that of a small one on a site may start stretched. The clean boundary is pulled in the same cell, which may be wider than its smallest repeat, and so weaker. The steps are of 3% strain, until the stress has fallen by a fifth, or for three steps after its highest. A bicrystal goes on past such a fall while it has slid more than it has opened, and for up to six steps after its highest while its stress is rising again. Two more, of 1.5% and 0.75%, then start from the highest point so far, and from any earlier peak that it fell a fifth from. Each step's start is shaken by 0.02 Å, and relaxed without symmetry, by an optimiser of ours, to 0.008 eV/Å, or until its stress is 30% under the highest. So a stress that is marked as not fully relaxed shows only where we stopped, and might have fallen to nothing. No test for saddles follows, and the highest point usually lies slightly past an instability. The datasets are Cl and Cu, the cutoff is 450 eV, and the Gaussian smearing is 0.15 eV. The bicrystal's mesh is 8×5×1. Stresses are corrected for the basis's own (Pulay) stress, which was found from the bulk's energies, and is +0.9 GPa in r²SCAN. The k-points that are listed for the lattice's runs are counted before the crystal's symmetry reduced them. The paths have no spin.", "known_errors": "In our tests, other shaking and a finer k-mesh changed 15 strengths of six boundaries by a median 2%, but one by over 10% (Cu with Bi), and moved Cu's stresses before the peak by up to 9% of its strength, and Al's by about 5%. Merely rerunning an Ir boundary that rearranges changed its strength by up to 12%. Doubling the cell's narrow side lowered the strength of Mo's Σ5 (310) by 11%, and made the Σ3 (111) of Mo and W give way sooner too, but didn't change that of NiAl's Σ5 (310). A second code, our DFT code, with the unstretched cell's height and shear relaxed, gave seven r²SCAN strengths from 5% lower to 0.5% higher. ", "lab_check": "This sort passed its lab check, of the sign of a guest's effect in metals, but with no margin. By the median of two or three boundaries, r²SCAN had the right sign for 36 of 37 pairs of guest and metal that mechanical tests find embrittled, and for 4 of 6 that they find strengthened. Three of those six changes are within 2% of zero, and it wrongly has Th weaken Ir by about 30%. Two more pairs had too few values. Most of the measurements are loose, and the strengths' sizes are unchecked.", "doubts": ["Some of these results are doubtful; see the notes after them."], "the_clean_boundary": {"strain_percent_and_stress_GPa": {"r²SCAN": [[0.0, 1.0], [3.0, 5.9], [6.0, 10.0], [9.0, 12.5], [12.0, 15.1], [15.0, 17.3], [15.75, 17.5], [16.5, 10.7, "not fully relaxed"], [18.0, 11.9, "not fully relaxed"], [21.0, 11.5, "not fully relaxed"], [24.0, 10.8, "not fully relaxed"]], "PBEsol": [[0.0, 0.9], [3.0, 6.2], [6.0, 10.4], [9.0, 13.7], [12.0, 16.0], [15.0, 18.0], [16.5, 18.6], [17.25, 11.4, "not fully relaxed"], [18.0, 12.5, "not fully relaxed"]], "RPBE": [[0.0, 0.6], [3.0, 4.5], [6.0, 7.5], [9.0, 9.6], [12.0, 11.4], [15.0, 12.7], [15.75, 12.6], [16.5, 8.4, "not fully relaxed"], [18.0, 8.3, "not fully relaxed"]]}, "strength_GPa": {"r²SCAN": 17.5, "PBEsol": 18.6, "RPBE": 12.7}, "r²SCAN_at_the_highest_stress": {"mean_sideways_stress_GPa": 12.2, "shear_stress_on_the_plane_GPa": 0.0}, "r²SCAN_structures": {"most_stretched_bond": {"atoms": "Cu–Cu", "length_A": {"at_0_percent": 2.89, "at_the_highest_stress": 4.15}, "its_nearer_atom_from_a_boundary_A": 0.0}, "roomiest_hole": {"at_0_percent": {"radius_to_the_nearest_nucleus_A": 2.0, "that_atom's_first_distance_from_a_boundary_A": 2}, "at_the_highest_stress": {"radius_to_the_nearest_nucleus_A": 2.2, "that_atom's_first_distance_from_a_boundary_A": 1}, "at_24_percent_not_fully_relaxed": {"radius_to_the_nearest_nucleus_A": 3.0, "that_atom's_first_distance_from_a_boundary_A": 2}}, "largest_sideways_slip_between_neighbours_A": {"at_the_highest_stress": 0.2, "at_24_percent_not_fully_relaxed": 2.2}}}, "the_boundary_with_Cl": {"strain_percent_and_stress_GPa": {"r²SCAN": [[0.0, -6.2], [3.0, -0.6], [6.0, 3.9], [9.0, 7.5], [12.0, 8.7], [12.75, 6.2, "not fully relaxed"], [13.5, 4.8, "not fully relaxed"], [15.0, 5.3, "not fully relaxed"]], "PBEsol": [[0.0, -5.3], [3.0, 0.4], [6.0, 4.9], [9.0, 8.6], [12.0, 11.2], [12.75, 11.6], [13.5, 5.3, "not fully relaxed"], [15.0, 7.5, "not fully relaxed"]], "RPBE": [[0.0, -4.8], [3.0, -0.6], [6.0, 2.9], [9.0, 5.5], [9.75, 5.9], [10.5, 5.2], [12.0, 3.2, "not fully relaxed"], [15.0, 3.7, "not fully relaxed"], [18.0, 3.6, "not fully relaxed"]]}, "strength_GPa": {"r²SCAN": 8.7, "PBEsol": 11.6, "RPBE": 5.9}, "r²SCAN_at_the_highest_stress": {"mean_sideways_stress_GPa": 5.6, "shear_stress_on_the_plane_GPa": 0.1}, "r²SCAN_structures": {"most_stretched_bond": {"atoms": "Cu–Cu", "length_A": {"at_0_percent": 2.66, "at_the_highest_stress": 3.58}, "its_nearer_atom_from_a_boundary_A": 0.0}, "roomiest_hole": {"at_0_percent": {"radius_to_the_nearest_nucleus_A": 1.9, "that_atom's_first_distance_from_a_boundary_A": 1}, "at_the_highest_stress": {"radius_to_the_nearest_nucleus_A": 2.1, "that_atom's_first_distance_from_a_boundary_A": 1}, "at_15_percent_not_fully_relaxed": {"radius_to_the_nearest_nucleus_A": 2.2, "that_atom's_first_distance_from_a_boundary_A": 1}}, "largest_sideways_slip_between_neighbours_A": {"at_the_highest_stress": 0.6, "at_15_percent_not_fully_relaxed": 1.3}}}, "result": {"strength_GPa": {"r²SCAN": 8.7, "PBEsol": 11.6, "RPBE": 5.9}, "change_from_the_clean_boundary_percent": {"r²SCAN": -50.0, "PBEsol": -37.6, "RPBE": -53.4}, "agreement": "The methods span 49% of the highest strength. In r²SCAN, PBEsol and RPBE it's weaker than the clean boundary. In r²SCAN, PBEsol and RPBE a boundary rearranged before its highest stress, so that comparison is less sure."}, "structure": {"about": "The bicrystal at its highest stress, relaxed in r²SCAN, in Cartesian Å. Its boundaries began near 0.5 and 0.0 of its height.", "cell": [[3.583, 0.0, 0.0], [0.0, 5.665, 0.0], [0.0, 0.0, 26.112]], "atoms": ["Cu 2.66 5.32 0.81", "Cu 0.84 1.21 0.10", "Cu 0.88 3.56 1.49", "Cu 2.68 1.86 2.01", "Cu 0.87 5.87 2.55", "Cu 2.68 4.17 3.18", "Cu 0.88 2.48 3.78", "Cu 2.66 0.80 4.38", "Cu 0.88 4.79 4.96", "Cu 2.67 3.10 5.57", "Cu 0.87 1.42 6.16", "Cu 2.67 5.41 6.75", "Cu 0.87 3.74 7.33", "Cu 2.66 2.03 7.94", "Cu 0.88 6.00 8.58", "Cu 2.66 4.35 9.16", "Cu 0.87 2.67 9.60", "Cu 2.66 0.91 10.29", "Cu 0.90 4.93 11.04", "Cu 0.87 0.35 13.84", "Cu 2.64 4.46 13.14", "Cu 2.68 2.11 14.53", "Cu 0.89 3.82 15.05", "Cu 2.67 -0.19 15.58", "Cu 0.89 1.50 16.22", "Cu 2.67 3.20 16.82", "Cu 0.88 4.87 17.42", "Cu 2.67 0.88 18.00", "Cu 0.88 2.57 18.61", "Cu 2.67 4.25 19.20", "Cu 0.88 0.26 19.79", "Cu 2.67 1.93 20.37", "Cu 0.87 3.63 20.98", "Cu 2.67 -0.33 21.62", "Cu 0.87 1.32 22.20", "Cu 2.66 3.00 22.64", "Cu 0.88 4.75 23.33", "Cu 2.69 0.73 24.07", "Cl 3.16 2.31 12.19", "Cl 1.33 3.36 25.25"]}, "notes_on_the_results": {"doubts": ["In r²SCAN, PBEsol and RPBE, the boundary with Cl left its starting form before its highest stress, as neighbours slid by over 1 Å, so that is a rearranged structure's."]}, "run_times": ["r²SCAN stresses of the perfect crystal, for its lattice, in VASP (1 atoms): 138 s on 16 vCPUs (AMD EPYC).", "PBEsol stresses of the perfect crystal, for its lattice, in VASP (1 atoms): 50 s on 16 vCPUs (AMD EPYC).", "RPBE stresses of the perfect crystal, for its lattice, in VASP (1 atoms): 86 s on 16 vCPUs (AMD EPYC).", "r²SCAN relaxation in VASP, 19 runs (40 atoms): 963 to 6,742 s each on 32 vCPUs (AMD EPYC, Intel Xeon).", "PBEsol relaxation in VASP, 17 runs (40 atoms): 345 to 6,182 s each on 32 vCPUs (AMD EPYC, Intel Xeon).", "RPBE relaxation in VASP, 18 runs (40 atoms): 554 to 2,500 s each on 32 vCPUs (AMD EPYC, Intel Xeon)."]}